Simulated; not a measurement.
{"material": "R-3c Zr₃O(10-11) on I-42d CaGeN₂(001)", "family": "metals on semiconductors and insulators", "design": {"substrate": "CaGeN2", "film": "Zr3O", "fit": 1}, "method": "One abrupt interface between two stoichiometric slabs in vacuum, at 0 K, with the film strained to the substrate. Indices are on the axes of each space group's standard setting. Each crystal was relaxed beforehand in r²SCAN+rVV10 in VASP. The learned potential PET-MAD ranked its faces and endings, and with D3 chose the arrangement, and but for magnetic metals and some other magnets set the film's thinning and inner displacements and each slab's far face, which DFT holds as they are. r²SCAN+rVV10 in our DFT code (PAW, 480 eV, dipole correction) relaxed up to 6 Å on each side of the interface, and the same atoms of each slab alone, for up to three pairs of endings. The values are those of the pair with the highest work of separation less the cost of its two cuts, which is the potential's less what the bare slabs gain in DFT. Band edges are those of the unstrained bulk crystals in HSE06, plus any spin–orbit shift from r²SCAN in VASP, lined up by the atoms' potentials in each slab's middle, and followed to the interface along any field there.", "check_against_measurements": {"summary": "The barriers were compared with published measurements on 249 pairs, whatever face was measured and with a pair's two barriers related by its measured gap, and were 0.45 eV off for electrons and 0.53 for holes (root mean square), with the largest misses on wide gaps. Their differences between two substrates under one metal beat predicting none, though for electrons only narrowly without the gaps of over 5 eV, but those between two metals on one substrate didn't: they were 0.44 eV off against 0.38, though 70% of those measured at 0.2 eV or more had the right sign. The works were compared with those of 62 pairs, mostly from liquid drops on ceramics or glass and then raised by 28% (the median by which the solid metals' calculated surface energies exceed their liquids' measured surface tensions), and were 0.76 J/m² too high on average, most of all on nitrides, SiC and diamond, and their differences were worse than predicting none (1.04 against 0.54 J/m²). The dipole is unchecked. Where two metals' barriers were calculated to differ by 0.65 eV or more, the measured difference was typically a third of that, so a ranking of metals is the calculation's, and may not hold in real contacts. The 25 electron barriers that were calculated at 0.6 eV or less, with 1.5 eV or more for holes, were 0.5 eV too low on average. About a fifth of the library was added after this comparison: most of its magnets, ordered alloys and semimetals, every crystal of over 24 atoms, and those with Pr, Nd or a noble gas. Eleven electron barriers with those metals, seven of them Cr's, were then 0.77 eV off, or 0.43 without Cr on BN, which was 2.2 eV too low. Three more were stopped unfinished.", "properties": {"electron barrier": {"bar": "missed, with an error in a change of substrate of 0.63 eV, against a bar of 0.40 and 1.31 for predicting no change", "least_change_taken_as_resolved": "0.65 eV"}, "hole barrier": {"bar": "missed, with an error in a change of substrate of 0.80 eV, against a bar of 0.40 and 1.71 for predicting no change", "least_change_taken_as_resolved": "0.8 eV"}}, "failed": {"a barrier's change between two metals on one substrate": "an error of 0.44 eV, against a bar of 0.40 and 0.38 for predicting no change", "work of separation": "an error in a change of 1.04 J/m², against a bar of 0.45 and 0.54 for predicting no change"}}, "known_limit": "Against measurements of liquid metals on crystals with a gap, this method's works of separation did worse than predicting no change. They are those of ideal, clean faces, and can be many times the measured ones, above all on diamond, SiC and nitrides.", "warnings": ["Nothing tests how far the two crystals would react in time, or whether this interface could be grown. Other faces, endings or oxygen contents can give very different values."], "caution": "Some of these results are doubtful; see the notes after them.", "substrate": {"formula": "CaGeN2", "space_group": "I-42d", "lattice_lengths_A": [5.435, 5.435, 7.067], "face": "(001)", "cells_in_the_ending": 1, "outer_planes_before_relaxing": "N, CaGe at 0.9 Å, N₂ at 1.8 Å, CaGe at 2.7 Å (the cut goes through a plane of N₂, and leaves it partly filled, with N)", "on_the_relaxed_bare_face": "each element's outermost atom lies at a depth of 0.0 Å for N, 0.4 Å for Ca and 0.7 Å for Ge", "hse06_gap_eV": 4.01, "r2scan_rvv10_gap_without_spin_orbit_coupling_eV": 3.28, "spin_orbit_coupling_included": true, "bare_ionisation_energy_eV": 5.29, "bare_electron_affinity_eV": 1.28}, "film": {"formula": "Zr3O", "space_group": "R-3c", "lattice_lengths_A": [5.644, 5.644, 15.541], "face": "(10-11)", "cells_in_the_ending": 1, "outer_planes_before_relaxing": "Zr, Zr at 0.7 Å, O at 1.2 Å, Zr at 1.6 Å", "on_the_relaxed_bare_face": "each element's outermost atom lies at a depth of 0.0 Å for Zr and 0.9 Å for O", "note": "The lattice lengths are the unstrained crystal's, and the bare levels the strained film's.", "bare_work_function_eV": 3.17}, "fit": "2 cells of Zr₃O(10-11) on 2 of CaGeN₂(001), with [1-210] along [010], in 59.1 Å² and 128 atoms; the film is strained by +0.1% and −3.7% in the plane and +2.5% along its normal", "values": {"electron_barrier_eV": 1.13, "hole_barrier_eV": 2.88, "work_of_separation_J_per_m2": 3.74, "shortest_distance_across_A": 1.99, "interface_dipole_eV": 0.77}, "standard_errors": {}, "definitions": {"electron_barrier_eV": "The substrate's conduction edge less the Fermi level.", "hole_barrier_eV": "The Fermi level less the substrate's valence edge.", "work_of_separation_J_per_m2": "The energy to part the interface into two relaxed slabs, with the film still strained.", "shortest_distance_across_A": "The shortest distance between an atom of the substrate and one of the film.", "interface_dipole_eV": "How far joining raises the film's levels against the substrate's, from where a common vacuum level puts them."}, "search": ["the learned potential PET-MAD, with D3's dispersion, relaxed 96 placings of 3 pairs of endings, and has a work of separation of 3.93 J/m² for this one", "CaGeN₂ ends, before relaxing and in one cell of its face, in N, CaGe at 0.9 Å, N₂ at 1.8 Å, CaGe at 2.7 Å (the cut goes through a plane of N₂, and leaves it partly filled, with N)", "Zr₃O ends, before relaxing and in one cell of its face, in Zr, Zr at 0.7 Å, O at 1.2 Å, Zr at 1.6 Å"], "other_endings": ["in the same DFT with Zr₃O ending in Zr, O at 0.4 Å, Zr at 0.9 Å, Zr at 1.6 Å, which ranks 0.45 J/m² behind: electron barrier 1.76 eV, hole barrier 2.25 eV, dipole −0.02 eV and work of separation 3.28 J/m², with a bare work function of 3.02 eV for Zr₃O and Zr–N nearest across (its joined cell's furthest atom, of Ge, moved 1.48 Å; less sure, for a rearranged joined cell and the start of a reaction or of mixing)", "in the same DFT with Zr₃O ending in O, Zr at 0.4 Å, Zr at 1.2 Å, Zr at 1.9 Å, which ranks 0.92 J/m² behind: electron barrier 2.30 eV, hole barrier 1.71 eV, dipole +0.15 eV and work of separation 2.85 J/m², with a bare work function of 3.73 eV for Zr₃O and Zr–N nearest across (its joined cell's furthest atom, of Ca, moved 1.67 Å; less sure, for a rearranged joined cell)"], "bonding": "shortest distance across 1.99 Å (Zr–N, the film's atom first); contacts within 1.17 times their covalent radii and 0.7 Å of both atoms' shortest: Zr–N 16.9 per nm² at 1.99–2.53 Å, Zr–Ge 5.1 per nm² at 2.57–3.05 Å, O–Ca 1.7 per nm² at 2.65 Å, Zr–Ca 1.7 per nm² at 3.34 Å", "structure": {"cell_A": [[5.435, 0.0, 0.0], [0.0, 10.87, 0.0], [0.0, 0.0, 44.8]], "symbols": "N Ca Ge N N Ca Ge N N Ca Ge N N Ca Ge N N Ca Ge N N Ca Ge N N Ca Ge N N Ca Ge N N Ca Ge N N Ca Ge N N Ca Ge N N Ca Ge N N Ca Ge N N Ca Ge N N Ca Ge N N Ca Ge N N Ca Ge N N Ca Ge N N Ca Ge N N Ca Ge N N Ca Ge N N Ca Ge N Zr O Zr Zr Zr O Zr Zr Zr O Zr Zr Zr O Zr Zr Zr O Zr Zr Zr O Zr Zr Zr O Zr Zr Zr O Zr Zr Zr O Zr Zr Zr O Zr Zr", "substrate_atoms": 88, "positions_from_the_learned_potential_A": [[0.78, 1.96, 7.15], [2.79, 2.73, 7.53], [0.26, 5.88, 7.82], [4.09, 0.88, 8.62], [1.36, 4.58, 8.53], [0.1, 2.78, 9.47], [2.73, 5.41, 9.49], [3.63, 4.01, 10.31], [1.81, 1.28, 10.45], [5.41, 5.44, 11.27], [2.73, 2.69, 11.26], [1.35, 3.63, 12.11], [4.07, 1.78, 12.19], [2.72, 5.44, 13.03], [0.0, 2.72, 13.03], [0.93, 1.36, 13.91], [4.51, 4.08, 13.91], [2.72, 2.72, 14.8], [0.0, 5.44, 14.8], [4.08, 0.93, 15.68], [1.36, 4.51, 15.68], [0.0, 2.72, 16.56], [2.72, 5.44, 16.56], [3.65, 4.08, 17.45], [1.79, 1.36, 17.45], [0.0, 5.44, 18.33], [2.72, 2.72, 18.33], [1.36, 3.65, 19.21], [4.08, 1.79, 19.21], [2.72, 5.44, 20.1], [0.0, 2.72, 20.1], [0.84, 1.4, 21.13], [4.58, 4.03, 21.13], [2.61, 2.73, 21.77], [0.12, 5.43, 21.91], [3.89, 0.89, 22.83], [1.51, 4.58, 22.97], [5.18, 2.86, 23.35], [3.05, 5.45, 23.84], [4.01, 4.34, 25.06], [1.79, 0.2, 25.18], [4.97, 10.7, 25.11], [1.37, 2.05, 25.61], [3.98, 0.54, 27.05], [0.78, 7.4, 7.15], [2.79, 8.17, 7.53], [0.26, 0.45, 7.82], [4.09, 6.32, 8.62], [1.36, 10.02, 8.53], [0.1, 8.22, 9.47], [2.73, 10.85, 9.49], [3.63, 9.44, 10.31], [1.81, 6.72, 10.45], [5.41, 0.0, 11.27], [2.73, 8.12, 11.26], [1.35, 9.07, 12.11], [4.07, 7.22, 12.19], [2.72, 10.87, 13.03], [0.0, 8.15, 13.03], [0.93, 6.79, 13.91], [4.51, 9.51, 13.91], [2.72, 8.15, 14.8], [0.0, 10.87, 14.8], [4.08, 6.36, 15.68], [1.36, 9.94, 15.68], [0.0, 8.15, 16.56], [2.72, 10.87, 16.56], [3.65, 9.51, 17.45], [1.79, 6.79, 17.45], [0.0, 10.87, 18.33], [2.72, 8.15, 18.33], [1.36, 9.08, 19.21], [4.08, 7.22, 19.21], [2.72, 10.87, 20.1], [0.0, 8.15, 20.1], [0.97, 6.8, 21.01], [4.47, 9.59, 20.8], [2.85, 8.15, 21.77], [5.32, 10.84, 21.85], [4.15, 6.34, 22.7], [1.23, 9.83, 22.62], [0.25, 7.83, 23.71], [2.58, 10.59, 23.57], [3.68, 9.13, 23.91], [2.2, 6.67, 25.06], [1.0, 4.73, 25.55], [3.19, 8.28, 25.45], [4.78, 7.49, 26.06], [4.0, 0.44, 37.65], [3.02, 6.95, 37.38], [4.59, 8.3, 36.94], [1.16, 10.75, 36.22], [1.97, 7.78, 35.55], [0.21, 9.02, 35.07], [3.92, 10.29, 34.6], [4.71, 7.29, 33.89], [1.2, 9.72, 33.16], [2.96, 0.15, 32.69], [1.99, 6.86, 32.21], [3.93, 9.3, 31.52], [4.66, 6.29, 30.81], [2.94, 7.56, 30.3], [1.21, 8.87, 29.88], [4.72, 0.47, 29.02], [3.91, 8.26, 28.45], [0.28, 9.46, 28.01], [2.06, 10.76, 27.26], [1.17, 7.69, 26.98], [1.28, 5.88, 37.65], [0.3, 1.51, 37.38], [1.88, 2.86, 36.94], [3.87, 5.31, 36.22], [4.69, 2.35, 35.55], [2.93, 3.58, 35.07], [1.21, 4.86, 34.6], [2.0, 1.85, 33.89], [3.92, 4.28, 33.16], [0.24, 5.59, 32.69], [4.7, 1.45, 32.17], [1.22, 3.86, 31.5], [2.01, 0.86, 30.79], [0.25, 2.15, 30.31], [3.97, 3.52, 29.71], [1.76, 5.84, 29.1], [1.21, 2.78, 28.44], [2.72, 4.15, 27.85], [3.92, 5.7, 26.91], [3.95, 2.59, 26.67]], "relaxed_positions_A": [[0.78, 1.96, 7.15], [2.79, 2.73, 7.53], [0.26, 5.88, 7.82], [4.09, 0.88, 8.62], [1.36, 4.58, 8.53], [0.1, 2.78, 9.47], [2.73, 5.41, 9.49], [3.63, 4.01, 10.31], [1.81, 1.28, 10.45], [5.41, 5.44, 11.27], [2.73, 2.69, 11.26], [1.35, 3.63, 12.11], [4.07, 1.78, 12.19], [2.72, 5.44, 13.03], [0.0, 2.72, 13.03], [0.93, 1.36, 13.91], [4.51, 4.08, 13.91], [2.72, 2.72, 14.8], [0.0, 5.44, 14.8], [4.08, 0.93, 15.68], [1.36, 4.51, 15.68], [0.0, 2.72, 16.56], [2.72, 5.44, 16.56], [3.65, 4.08, 17.45], [1.79, 1.36, 17.45], [0.0, 5.44, 18.33], [2.72, 2.72, 18.33], [1.36, 3.65, 19.21], [4.08, 1.79, 19.21], [2.72, 5.44, 20.1], [0.0, 2.72, 20.1], [0.85, 1.37, 21.05], [4.57, 4.03, 21.09], [2.6, 2.72, 21.78], [0.13, 5.43, 21.89], [3.89, 0.92, 22.79], [1.52, 4.57, 22.9], [5.12, 2.96, 23.47], [3.01, 5.52, 23.79], [3.91, 4.44, 25.09], [1.79, 0.2, 25.18], [4.96, 10.65, 25.22], [1.25, 2.03, 25.68], [3.92, 0.47, 27.12], [0.78, 7.4, 7.15], [2.79, 8.17, 7.53], [0.26, 0.45, 7.82], [4.09, 6.32, 8.62], [1.36, 10.02, 8.53], [0.1, 8.22, 9.47], [2.73, 10.85, 9.49], [3.63, 9.44, 10.31], [1.81, 6.72, 10.45], [5.41, 0.0, 11.27], [2.73, 8.12, 11.26], [1.35, 9.07, 12.11], [4.07, 7.22, 12.19], [2.72, 10.87, 13.03], [0.0, 8.15, 13.03], [0.93, 6.79, 13.91], [4.51, 9.51, 13.91], [2.72, 8.15, 14.8], [0.0, 10.87, 14.8], [4.08, 6.36, 15.68], [1.36, 9.94, 15.68], [0.0, 8.15, 16.56], [2.72, 10.87, 16.56], [3.65, 9.51, 17.45], [1.79, 6.79, 17.45], [0.0, 10.87, 18.33], [2.72, 8.15, 18.33], [1.36, 9.08, 19.21], [4.08, 7.22, 19.21], [2.72, 10.87, 20.1], [0.0, 8.15, 20.1], [0.97, 6.8, 20.97], [4.48, 9.59, 20.8], [2.84, 8.17, 21.81], [5.33, 10.85, 21.86], [4.14, 6.34, 22.62], [1.27, 9.86, 22.57], [0.2, 7.86, 23.64], [2.6, 10.61, 23.57], [3.73, 9.17, 23.9], [2.07, 6.84, 24.79], [1.31, 4.74, 25.7], [3.2, 8.25, 25.4], [4.74, 7.46, 26.12], [3.99, 0.44, 37.64], [3.01, 6.94, 37.38], [4.58, 8.29, 36.93], [1.14, 10.74, 36.21], [1.96, 7.78, 35.54], [0.2, 9.01, 35.06], [3.91, 10.29, 34.59], [4.7, 7.28, 33.88], [1.19, 9.71, 33.15], [2.94, 0.15, 32.68], [1.99, 6.85, 32.18], [3.9, 9.29, 31.47], [4.69, 6.3, 30.76], [2.95, 7.57, 30.26], [1.21, 8.87, 29.83], [4.7, 0.47, 29.05], [3.9, 8.26, 28.37], [0.27, 9.5, 27.93], [2.02, 10.79, 27.27], [1.17, 7.74, 26.9], [1.27, 5.87, 37.64], [0.29, 1.51, 37.38], [1.86, 2.86, 36.93], [3.86, 5.31, 36.21], [4.68, 2.34, 35.54], [2.92, 3.58, 35.06], [1.19, 4.85, 34.59], [1.98, 1.85, 33.88], [3.91, 4.28, 33.15], [0.23, 5.58, 32.68], [4.7, 1.42, 32.18], [1.17, 3.86, 31.49], [2.0, 0.88, 30.79], [0.2, 2.14, 30.3], [3.89, 3.48, 29.73], [1.88, 5.87, 29.08], [1.13, 2.83, 28.44], [2.77, 4.12, 27.82], [4.21, 5.57, 27.04], [3.93, 2.54, 26.7]], "largest_force_eV_per_A": 0.062}, "notes_on_the_results": {"warnings": ["CaGeN₂'s bare levels, and so the dipole, are those of its partly filled plane, and may be far from a real surface's. So may the line-up, where the crystals hardly bond.", "The joined cell has rearranged, moving an atom of Ge in CaGeN₂ by 1.6 Å, and another search could end elsewhere.", "The crystals have begun to react or mix, and the values include that. These atoms have lost at least half of their shortest bonds to their own crystal, and are bonded to the other: 2 N of CaGeN₂ (from Ge to Zr) and 1 Ge of CaGeN₂ (from N to Zr)."]}, "run_times": ["structure search with the learned potential PET-MAD and D3 (128 atoms): 589 s on 16 vCPUs (AMD EPYC).", "r²SCAN+rVV10 potentials and edges of a bulk crystal in our DFT code (8 atoms): 5 s on 16 vCPUs (AMD EPYC).", "HSE06 band edges of a bulk crystal in our DFT code (8 atoms): 9 s on 16 vCPUs (Intel Xeon).", "r²SCAN+rVV10 relaxation of a slab in our DFT code, 8 runs (40 to 128 atoms): 66 to 1,712 s each on 16 vCPUs (Intel Xeon).", "r²SCAN+rVV10 single point of a slab in our DFT code, 7 runs (40 to 128 atoms): 30 to 420 s each on 16 vCPUs (AMD EPYC, Intel Xeon)."]}